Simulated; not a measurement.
{"material": "P4/mmm PdHg(101) on P2₁/c As₂Se₃(010)", "family": "metals on semiconductors and insulators", "design": {"substrate": "As2Se3", "film": "PdHg", "fit": 1}, "method": "One abrupt interface between two stoichiometric slabs in vacuum, at 0 K, with the film strained to the substrate. Indices are on the axes of each space group's standard setting. Each crystal was relaxed beforehand in r²SCAN+rVV10 in VASP. The learned potential PET-MAD ranked its faces and endings, and with D3 chose the arrangement, and but for magnetic metals and some other magnets set the film's thinning and inner displacements and each slab's far face, which DFT holds as they are. r²SCAN+rVV10 in our DFT code (PAW, 480 eV, dipole correction) relaxed up to 6 Å on each side of the interface, and the same atoms of each slab alone, for up to three pairs of endings. The values are those of the pair with the highest work of separation less the cost of its two cuts, which is the potential's less what the bare slabs gain in DFT. Band edges are those of the unstrained bulk crystals in HSE06, plus any spin–orbit shift from r²SCAN in VASP, lined up by the atoms' potentials in each slab's middle, and followed to the interface along any field there.", "check_against_measurements": {"summary": "The barriers were compared with published measurements on 249 pairs, whatever face was measured and with a pair's two barriers related by its measured gap, and were 0.45 eV off for electrons and 0.53 for holes (root mean square), with the largest misses on wide gaps. Their differences between two substrates under one metal beat predicting none, though for electrons only narrowly without the gaps of over 5 eV, but those between two metals on one substrate didn't: they were 0.44 eV off against 0.38, though 70% of those measured at 0.2 eV or more had the right sign. The works were compared with those of 62 pairs, mostly from liquid drops on ceramics or glass and then raised by 28% (the median by which the solid metals' calculated surface energies exceed their liquids' measured surface tensions), and were 0.76 J/m² too high on average, most of all on nitrides, SiC and diamond, and their differences were worse than predicting none (1.04 against 0.54 J/m²). The dipole is unchecked. Where two metals' barriers were calculated to differ by 0.65 eV or more, the measured difference was typically a third of that, so a ranking of metals is the calculation's, and may not hold in real contacts. The 25 electron barriers that were calculated at 0.6 eV or less, with 1.5 eV or more for holes, were 0.5 eV too low on average. About a fifth of the library was added after this comparison: most of its magnets, ordered alloys and semimetals, every crystal of over 24 atoms, and those with Pr, Nd or a noble gas. Eleven electron barriers with those metals, seven of them Cr's, were then 0.77 eV off, or 0.43 without Cr on BN, which was 2.2 eV too low. Three more were stopped unfinished.", "properties": {"electron barrier": {"bar": "missed, with an error in a change of substrate of 0.63 eV, against a bar of 0.40 and 1.31 for predicting no change", "least_change_taken_as_resolved": "0.65 eV"}, "hole barrier": {"bar": "missed, with an error in a change of substrate of 0.80 eV, against a bar of 0.40 and 1.71 for predicting no change", "least_change_taken_as_resolved": "0.8 eV"}}, "failed": {"a barrier's change between two metals on one substrate": "an error of 0.44 eV, against a bar of 0.40 and 0.38 for predicting no change", "work of separation": "an error in a change of 1.04 J/m², against a bar of 0.45 and 0.54 for predicting no change"}}, "known_limit": "Against measurements of liquid metals on crystals with a gap, this method's works of separation did worse than predicting no change. They are those of ideal, clean faces, and can be many times the measured ones, above all on diamond, SiC and nitrides.", "warnings": ["Nothing tests how far the two crystals would react in time, or whether this interface could be grown. Other faces, endings or oxygen contents can give very different values."], "substrate": {"formula": "As2Se3", "space_group": "P2_1/c", "lattice_lengths_A": [4.306, 9.982, 12.828], "face": "(010)", "cells_in_the_ending": 1, "outer_planes_before_relaxing": "Se₂, As₂Se at 1.0 Å, As₂Se at 2.2 Å, Se₂ at 3.0 Å", "on_the_relaxed_bare_face": "each element's outermost atom lies at a depth of 0.0 Å for Se and 0.8 Å for As", "hse06_gap_eV": 1.96, "r2scan_rvv10_gap_without_spin_orbit_coupling_eV": 1.47, "spin_orbit_coupling_included": true, "bare_ionisation_energy_eV": 5.66, "bare_electron_affinity_eV": 3.69}, "film": {"formula": "PdHg", "space_group": "P4/mmm", "lattice_lengths_A": [3.03, 3.03, 3.791], "face": "(101)", "cells_in_the_ending": 1, "outer_planes_before_relaxing": "PdHg, PdHg at 2.4 Å", "on_the_relaxed_bare_face": "each element's outermost atom lies at a depth of 0.0 Å for Hg and 0.3 Å for Pd", "note": "The lattice lengths are the unstrained crystal's, and the bare levels the strained film's.", "bare_work_function_eV": 4.79}, "fit": "11 cells of PdHg(101) on 3 of As₂Se₃(010), with [1-4-1] along [201], in 156.6 Å² and 260 atoms; the film is strained by −0.1% and −3.1% in the plane and +1.9% along its normal", "values": {"electron_barrier_eV": 1.0, "hole_barrier_eV": 0.96, "work_of_separation_J_per_m2": 0.65, "shortest_distance_across_A": 2.55, "interface_dipole_eV": 0.09}, "standard_errors": {}, "definitions": {"electron_barrier_eV": "The substrate's conduction edge less the Fermi level.", "hole_barrier_eV": "The Fermi level less the substrate's valence edge.", "work_of_separation_J_per_m2": "The energy to part the interface into two relaxed slabs, with the film still strained.", "shortest_distance_across_A": "The shortest distance between an atom of the substrate and one of the film.", "interface_dipole_eV": "How far joining raises the film's levels against the substrate's, from where a common vacuum level puts them."}, "search": ["the learned potential PET-MAD, with D3's dispersion, relaxed 32 placings, and has a work of separation of 0.65 J/m² for this one", "As₂Se₃ ends, before relaxing and in one cell of its face, in Se₂, As₂Se at 1.0 Å, As₂Se at 2.2 Å, Se₂ at 3.0 Å", "PdHg ends, before relaxing and in one cell of its face, in PdHg, PdHg at 2.4 Å", "PdHg's (101) is (111) on the fcc-like axes that are often used for it"], "other_endings": [], "bonding": "shortest distance across 2.55 Å (Pd–As, the film's atom first); contacts within 1.17 times their covalent radii and 0.7 Å of both atoms' shortest: Pd–As 1.9 per nm² at 2.55–2.91 Å, Pd–Se 2.6 per nm² at 2.55–2.60 Å, Hg–Se 1.3 per nm² at 2.85–2.89 Å", "structure": {"cell_A": [[-4.416, 12.122, 0.0], [-12.919, 0.0, 0.0], [0.0, 0.0, 50.4]], "symbols": "Se Se As As Se Se As As Se Se Se Se As As Se Se As As Se Se Se Se As As Se Se As As Se Se Se Se As As Se Se As As Se Se Se Se As As Se Se As As Se Se Se Se As As Se Se As As Se Se Se Se As As Se Se As As Se Se Se Se As As Se Se As As Se Se Se Se As As Se Se As As Se Se Se Se As As Se Se As As Se Se Se Se As As Se Se As As Se Se Se Se As As Se Se As As Se Se Se Se As As Se Se As As Se Se Se Se As As Se Se As As Se Se Se Se As As Se Se As As Se Se Pd Hg Pd Hg Pd Hg Pd Hg Pd Hg Pd Hg Pd Hg Pd Hg Pd Hg Pd Hg Pd Hg Pd Hg Pd Hg Pd Hg Pd Hg Pd Hg Pd Hg Pd Hg Pd Hg Pd Hg Pd Hg Pd Hg Pd Hg Pd Hg Pd Hg Pd Hg Pd Hg Pd Hg Pd Hg Pd Hg Pd Hg Pd Hg Pd Hg Pd Hg Pd Hg Pd Hg Pd Hg Pd Hg Pd Hg Pd Hg Pd Hg Pd Hg Pd Hg Pd Hg Pd Hg Pd Hg Pd Hg Pd Hg Pd Hg Pd Hg Pd Hg Pd Hg Pd Hg Pd Hg Pd Hg", "substrate_atoms": 150, "positions_from_the_learned_potential_A": [[-6.3, 10.37, 7.61], [-6.23, 4.96, 7.76], [-4.76, 12.05, 8.46], [-4.67, 3.3, 8.6], [-8.28, 7.64, 8.65], [-6.08, 1.57, 9.59], [-6.87, 9.35, 9.69], [-6.87, 6.02, 9.81], [-8.44, 11.0, 10.51], [-8.4, 4.33, 10.69], [-4.49, 7.92, 12.59], [-4.44, 1.18, 12.87], [-6.0, 6.2, 13.44], [-6.0, 2.86, 13.66], [-6.81, 10.65, 13.7], [-4.6, 4.59, 14.66], [-8.21, 8.92, 14.71], [-8.1, 0.13, 14.93], [-6.64, 7.25, 15.49], [-6.59, 1.86, 15.77], [-6.44, 10.26, 17.58], [-6.39, 4.88, 17.87], [-4.93, 11.99, 18.43], [-4.82, 3.2, 18.65], [-8.43, 7.53, 18.69], [-6.22, 1.47, 19.65], [-7.02, 9.26, 19.7], [-7.03, 5.93, 19.92], [-8.59, 10.94, 20.48], [-8.54, 4.2, 20.77], [-4.49, 7.92, 22.57], [-4.44, 1.18, 22.86], [-6.0, 6.2, 23.42], [-6.0, 2.86, 23.64], [-6.81, 10.65, 23.68], [-4.6, 4.59, 24.64], [-8.21, 8.92, 24.69], [-8.1, 0.13, 24.91], [-6.64, 7.25, 25.47], [-6.59, 1.86, 25.76], [-6.11, 10.13, 27.62], [-6.1, 4.97, 27.97], [-4.63, 11.91, 28.36], [-4.64, 3.15, 28.39], [-8.18, 7.49, 29.25], [-6.03, 1.4, 29.37], [-6.67, 9.3, 29.84], [-6.75, 5.74, 30.28], [-8.14, 11.16, 30.36], [-8.32, 3.9, 30.48], [-14.91, 10.37, 7.61], [-1.93, 4.96, 7.76], [-13.37, 12.05, 8.46], [-13.29, 3.3, 8.6], [-3.98, 7.64, 8.65], [-1.77, 1.57, 9.59], [-15.48, 9.35, 9.69], [-2.56, 6.02, 9.81], [-4.14, 11.0, 10.51], [-4.09, 4.33, 10.69], [-13.1, 7.92, 12.59], [-13.05, 1.18, 12.87], [-14.61, 6.2, 13.44], [-1.7, 2.86, 13.66], [-15.42, 10.65, 13.7], [-13.21, 4.59, 14.66], [-3.91, 8.92, 14.71], [-3.79, 0.13, 14.93], [-15.26, 7.25, 15.49], [-2.28, 1.86, 15.77], [-15.05, 10.26, 17.58], [-2.08, 4.88, 17.87], [-13.54, 11.99, 18.43], [-13.43, 3.2, 18.65], [-4.12, 7.53, 18.69], [-1.91, 1.47, 19.65], [-15.64, 9.26, 19.7], [-2.72, 5.93, 19.92], [-4.29, 10.94, 20.48], [-4.23, 4.2, 20.77], [-13.1, 7.92, 22.57], [-13.05, 1.18, 22.86], [-14.61, 6.2, 23.42], [-1.7, 2.86, 23.64], [-15.42, 10.65, 23.68], [-13.21, 4.59, 24.64], [-3.91, 8.92, 24.69], [-3.79, 0.13, 24.91], [-15.26, 7.25, 25.47], [-2.28, 1.86, 25.76], [-14.89, 10.08, 27.95], [-14.7, 4.98, 27.98], [-13.44, 11.85, 28.39], [-13.18, 3.19, 28.47], [-3.95, 7.39, 29.28], [-1.64, 1.47, 29.48], [-15.58, 9.1, 30.44], [-2.43, 5.72, 30.21], [-4.17, 11.0, 30.64], [-3.95, 3.8, 30.66], [-10.61, 10.37, 7.61], [-10.54, 4.96, 7.76], [-9.07, 12.05, 8.46], [-8.98, 3.3, 8.6], [-12.59, 7.64, 8.65], [-10.39, 1.57, 9.59], [-11.17, 9.35, 9.69], [-11.17, 6.02, 9.81], [-12.75, 11.0, 10.51], [-12.7, 4.33, 10.69], [-8.8, 7.92, 12.59], [-8.74, 1.18, 12.87], [-10.3, 6.2, 13.44], [-10.31, 2.86, 13.66], [-11.11, 10.65, 13.7], [-8.91, 4.59, 14.66], [-12.52, 8.92, 14.71], [-12.4, 0.13, 14.93], [-10.95, 7.25, 15.49], [-10.89, 1.86, 15.77], [-10.75, 10.26, 17.58], [-10.69, 4.88, 17.87], [-9.24, 11.99, 18.43], [-9.12, 3.2, 18.65], [-12.74, 7.53, 18.69], [-10.53, 1.47, 19.65], [-11.33, 9.26, 19.7], [-11.34, 5.93, 19.92], [-12.9, 10.94, 20.48], [-12.85, 4.2, 20.77], [-8.8, 7.92, 22.57], [-8.74, 1.18, 22.86], [-10.3, 6.2, 23.42], [-10.31, 2.86, 23.64], [-11.11, 10.65, 23.68], [-8.91, 4.59, 24.64], [-12.52, 8.92, 24.69], [-12.4, 0.13, 24.91], [-10.95, 7.25, 25.47], [-10.89, 1.86, 25.76], [-10.49, 10.07, 27.87], [-10.49, 4.99, 27.76], [-9.03, 11.91, 28.2], [-9.04, 3.14, 28.28], [-12.43, 7.64, 29.32], [-10.38, 1.47, 29.5], [-10.95, 9.39, 30.25], [-10.9, 5.9, 29.98], [-12.61, 11.12, 30.68], [-12.4, 4.12, 30.67], [-13.32, 3.1, 42.5], [-1.15, 0.37, 42.79], [-1.82, 1.74, 40.22], [-11.99, 2.31, 40.2], [-12.64, 3.71, 37.83], [-0.47, 0.96, 37.83], [-1.12, 2.35, 35.48], [-11.31, 2.89, 35.48], [-12.07, 4.21, 33.16], [-12.81, 1.45, 32.97], [-7.85, 4.21, 42.5], [-8.59, 1.47, 42.79], [-9.26, 2.84, 40.22], [-6.52, 3.42, 40.2], [-7.16, 4.81, 37.83], [-7.92, 2.06, 37.83], [-8.57, 3.46, 35.45], [-5.86, 4.03, 35.4], [-6.59, 5.42, 32.94], [-7.31, 2.56, 32.98], [-11.34, 0.9, 42.5], [-16.5, 10.28, 42.79], [-4.26, 11.66, 40.22], [-10.01, 0.11, 40.2], [-10.66, 1.51, 37.83], [-15.83, 10.87, 37.83], [-12.06, 0.15, 35.48], [-9.31, 0.68, 35.46], [-10.06, 2.04, 33.15], [-15.18, 11.43, 33.07], [-5.87, 2.0, 42.5], [-11.03, 11.39, 42.79], [-7.29, 0.64, 40.22], [-4.54, 1.21, 40.2], [-5.19, 2.61, 37.83], [-10.36, 11.98, 37.83], [-6.59, 1.25, 35.44], [-3.88, 1.82, 35.44], [-4.59, 3.2, 33.06], [-5.34, 0.39, 32.92], [-13.78, 10.82, 42.5], [-14.53, 8.08, 42.79], [-15.2, 9.46, 40.22], [-12.45, 10.03, 40.2], [-13.1, 11.43, 37.83], [-13.85, 8.67, 37.83], [-14.49, 10.07, 35.47], [-11.76, 10.6, 35.41], [-12.45, 11.96, 33.08], [-13.29, 9.09, 32.99], [-8.31, 11.92, 42.5], [-9.06, 9.18, 42.79], [-9.73, 10.56, 40.22], [-6.98, 11.13, 40.2], [-3.21, 0.4, 37.83], [-8.38, 9.77, 37.83], [-9.04, 11.19, 35.46], [-6.3, 11.71, 35.46], [-2.61, 0.92, 33.14], [-7.82, 10.25, 33.08], [-11.8, 8.61, 42.5], [-12.55, 5.88, 42.79], [-13.22, 7.25, 40.22], [-10.47, 7.82, 40.2], [-11.12, 9.22, 37.83], [-11.88, 6.47, 37.83], [-12.52, 7.86, 35.46], [-9.8, 8.42, 35.42], [-10.56, 9.67, 32.95], [-11.32, 6.96, 32.94], [-6.33, 9.72, 42.5], [-7.08, 6.98, 42.79], [-7.75, 8.35, 40.22], [-5.0, 8.93, 40.2], [-5.65, 10.32, 37.83], [-6.41, 7.57, 37.83], [-7.05, 8.96, 35.47], [-4.32, 9.5, 35.41], [-5.03, 10.86, 33.08], [-5.84, 8.12, 32.86], [-9.83, 6.41, 42.5], [-10.57, 3.67, 42.79], [-11.24, 5.05, 40.22], [-8.49, 5.62, 40.2], [-9.14, 7.02, 37.83], [-9.9, 4.26, 37.83], [-10.56, 5.67, 35.47], [-7.82, 6.21, 35.43], [-8.56, 7.55, 33.09], [-9.35, 4.81, 33.06], [-4.35, 7.51, 42.5], [-5.1, 4.77, 42.79], [-5.77, 6.15, 40.22], [-3.02, 6.72, 40.2], [-3.67, 8.12, 37.83], [-4.43, 5.36, 37.83], [-5.09, 6.79, 35.46], [-15.28, 7.33, 35.42], [-15.99, 8.69, 32.93], [-3.89, 5.98, 33.03], [-2.38, 5.31, 42.5], [-3.12, 2.57, 42.79], [-3.79, 3.95, 40.22], [-13.96, 4.52, 40.2], [-14.61, 5.92, 37.83], [-2.45, 3.16, 37.83], [-3.12, 4.58, 35.47], [-13.31, 5.12, 35.47], [-14.08, 6.39, 33.06], [-1.87, 3.63, 33.07]], "relaxed_positions_A": [[-6.3, 10.37, 7.61], [-6.23, 4.96, 7.76], [-4.76, 12.05, 8.46], [-4.67, 3.3, 8.6], [-8.28, 7.64, 8.65], [-6.08, 1.57, 9.59], [-6.87, 9.35, 9.69], [-6.87, 6.02, 9.81], [-8.44, 11.0, 10.51], [-8.4, 4.33, 10.69], [-4.49, 7.92, 12.59], [-4.44, 1.18, 12.87], [-6.0, 6.2, 13.44], [-6.0, 2.86, 13.66], [-6.81, 10.65, 13.7], [-4.6, 4.59, 14.66], [-8.21, 8.92, 14.71], [-8.1, 0.13, 14.93], [-6.64, 7.25, 15.49], [-6.59, 1.86, 15.77], [-6.44, 10.26, 17.58], [-6.39, 4.88, 17.87], [-4.93, 11.99, 18.43], [-4.82, 3.2, 18.65], [-8.43, 7.53, 18.69], [-6.22, 1.47, 19.65], [-7.02, 9.26, 19.7], [-7.03, 5.93, 19.92], [-8.59, 10.94, 20.48], [-8.54, 4.2, 20.77], [-4.49, 7.92, 22.57], [-4.44, 1.18, 22.86], [-6.0, 6.2, 23.42], [-6.0, 2.86, 23.64], [-6.81, 10.65, 23.68], [-4.6, 4.59, 24.64], [-8.21, 8.92, 24.69], [-8.1, 0.13, 24.91], [-6.64, 7.25, 25.47], [-6.59, 1.86, 25.76], [-6.14, 10.09, 27.62], [-6.11, 4.93, 27.99], [-4.66, 11.86, 28.33], [-4.62, 3.13, 28.41], [-8.18, 7.44, 29.18], [-6.0, 1.4, 29.42], [-6.69, 9.25, 29.86], [-6.77, 5.71, 30.28], [-8.19, 11.1, 30.4], [-8.36, 3.89, 30.53], [-14.91, 10.37, 7.61], [-1.93, 4.96, 7.76], [-13.37, 12.05, 8.46], [-13.29, 3.3, 8.6], [-3.98, 7.64, 8.65], [-1.77, 1.57, 9.59], [-15.48, 9.35, 9.69], [-2.56, 6.02, 9.81], [-4.14, 11.0, 10.51], [-4.09, 4.33, 10.69], [-13.1, 7.92, 12.59], [-13.05, 1.18, 12.87], [-14.61, 6.2, 13.44], [-1.7, 2.86, 13.66], [-15.42, 10.65, 13.7], [-13.21, 4.59, 14.66], [-3.91, 8.92, 14.71], [-3.79, 0.13, 14.93], [-15.26, 7.25, 15.49], [-2.28, 1.86, 15.77], [-15.05, 10.26, 17.58], [-2.08, 4.88, 17.87], [-13.54, 11.99, 18.43], [-13.43, 3.2, 18.65], [-4.12, 7.53, 18.69], [-1.91, 1.47, 19.65], [-15.64, 9.26, 19.7], [-2.72, 5.93, 19.92], [-4.29, 10.94, 20.48], [-4.23, 4.2, 20.77], [-13.1, 7.92, 22.57], [-13.05, 1.18, 22.86], [-14.61, 6.2, 23.42], [-1.7, 2.86, 23.64], [-15.42, 10.65, 23.68], [-13.21, 4.59, 24.64], [-3.91, 8.92, 24.69], [-3.79, 0.13, 24.91], [-15.26, 7.25, 25.47], [-2.28, 1.86, 25.76], [-14.86, 10.08, 27.91], [-14.74, 4.93, 27.9], [-13.45, 11.85, 28.36], [-13.19, 3.17, 28.43], [-3.95, 7.4, 29.26], [-1.65, 1.44, 29.47], [-15.6, 9.11, 30.46], [-2.39, 5.72, 30.14], [-4.21, 10.97, 30.65], [-3.87, 3.8, 30.67], [-10.61, 10.37, 7.61], [-10.54, 4.96, 7.76], [-9.07, 12.05, 8.46], [-8.98, 3.3, 8.6], [-12.59, 7.64, 8.65], [-10.39, 1.57, 9.59], [-11.17, 9.35, 9.69], [-11.17, 6.02, 9.81], [-12.75, 11.0, 10.51], [-12.7, 4.33, 10.69], [-8.8, 7.92, 12.59], [-8.74, 1.18, 12.87], [-10.3, 6.2, 13.44], [-10.31, 2.86, 13.66], [-11.11, 10.65, 13.7], [-8.91, 4.59, 14.66], [-12.52, 8.92, 14.71], [-12.4, 0.13, 14.93], [-10.95, 7.25, 15.49], [-10.89, 1.86, 15.77], [-10.75, 10.26, 17.58], [-10.69, 4.88, 17.87], [-9.24, 11.99, 18.43], [-9.12, 3.2, 18.65], [-12.74, 7.53, 18.69], [-10.53, 1.47, 19.65], [-11.33, 9.26, 19.7], [-11.34, 5.93, 19.92], [-12.9, 10.94, 20.48], [-12.85, 4.2, 20.77], [-8.8, 7.92, 22.57], [-8.74, 1.18, 22.86], [-10.3, 6.2, 23.42], [-10.31, 2.86, 23.64], [-11.11, 10.65, 23.68], [-8.91, 4.59, 24.64], [-12.52, 8.92, 24.69], [-12.4, 0.13, 24.91], [-10.95, 7.25, 25.47], [-10.89, 1.86, 25.76], [-10.52, 10.08, 27.81], [-10.52, 4.95, 27.77], [-9.04, 11.9, 28.21], [-9.04, 3.14, 28.3], [-12.46, 7.63, 29.26], [-10.4, 1.46, 29.48], [-10.98, 9.39, 30.2], [-10.97, 5.86, 29.98], [-12.62, 11.11, 30.69], [-12.5, 4.11, 30.67], [-13.4, 3.03, 42.5], [-1.23, 0.3, 42.8], [-1.9, 1.67, 40.22], [-12.07, 2.24, 40.2], [-12.72, 3.64, 37.83], [-0.55, 0.89, 37.83], [-1.18, 2.3, 35.47], [-11.37, 2.85, 35.49], [-12.02, 4.27, 33.18], [-12.78, 1.5, 32.99], [-7.93, 4.14, 42.5], [-8.67, 1.4, 42.8], [-9.35, 2.77, 40.22], [-6.6, 3.35, 40.2], [-7.24, 4.74, 37.83], [-8.0, 1.99, 37.83], [-8.62, 3.4, 35.46], [-5.91, 3.99, 35.42], [-6.55, 5.48, 32.99], [-7.28, 2.59, 33.01], [-11.42, 0.83, 42.5], [-16.58, 10.22, 42.8], [-4.34, 11.59, 40.22], [-10.09, 0.04, 40.2], [-10.74, 1.44, 37.83], [-15.91, 10.8, 37.83], [-12.11, 0.11, 35.47], [-9.37, 0.64, 35.46], [-10.03, 2.09, 33.17], [-15.15, 11.48, 33.06], [-5.95, 1.93, 42.5], [-11.11, 11.32, 42.8], [-7.37, 0.57, 40.22], [-4.62, 1.14, 40.2], [-5.27, 2.54, 37.83], [-10.44, 11.91, 37.83], [-6.65, 1.21, 35.44], [-3.93, 1.77, 35.46], [-4.56, 3.22, 33.1], [-5.31, 0.41, 32.94], [-13.86, 10.75, 42.5], [-14.61, 8.01, 42.8], [-15.28, 9.39, 40.22], [-12.53, 9.96, 40.2], [-13.18, 11.36, 37.83], [-13.93, 8.6, 37.83], [-14.55, 10.03, 35.46], [-11.82, 10.56, 35.44], [-12.42, 11.99, 33.08], [-13.24, 9.14, 33.02], [-8.39, 11.85, 42.5], [-9.14, 9.11, 42.8], [-9.81, 10.49, 40.22], [-7.06, 11.06, 40.2], [-3.29, 0.34, 37.83], [-8.46, 9.7, 37.83], [-9.09, 11.14, 35.45], [-6.35, 11.66, 35.47], [-2.57, 0.97, 33.17], [-7.77, 10.28, 33.1], [-11.88, 8.54, 42.5], [-12.63, 5.81, 42.8], [-13.3, 7.18, 40.22], [-10.55, 7.76, 40.2], [-11.2, 9.15, 37.83], [-11.96, 6.4, 37.83], [-12.58, 7.82, 35.46], [-9.86, 8.37, 35.45], [-10.52, 9.73, 33.05], [-11.27, 7.0, 32.94], [-6.41, 9.65, 42.5], [-7.16, 6.91, 42.8], [-7.83, 8.28, 40.22], [-5.08, 8.86, 40.2], [-5.73, 10.25, 37.83], [-6.49, 7.5, 37.83], [-7.1, 8.91, 35.47], [-4.37, 9.46, 35.42], [-4.98, 10.92, 33.11], [-5.78, 8.17, 32.84], [-9.91, 6.34, 42.5], [-10.65, 3.6, 42.8], [-11.32, 4.98, 40.22], [-8.57, 5.55, 40.2], [-9.22, 6.95, 37.83], [-9.98, 4.19, 37.83], [-10.62, 5.62, 35.46], [-7.87, 6.15, 35.45], [-8.51, 7.6, 33.15], [-9.3, 4.85, 33.09], [-4.44, 7.44, 42.5], [-5.18, 4.71, 42.8], [-5.85, 6.08, 40.22], [-3.1, 6.65, 40.2], [-3.75, 8.05, 37.83], [-4.51, 5.29, 37.83], [-5.15, 6.74, 35.45], [-15.33, 7.29, 35.45], [-15.95, 8.73, 32.96], [-3.83, 6.0, 33.05], [-2.46, 5.24, 42.5], [-3.2, 2.5, 42.8], [-3.87, 3.88, 40.22], [-14.04, 4.45, 40.2], [-14.69, 5.85, 37.83], [-2.53, 3.09, 37.83], [-3.17, 4.54, 35.47], [-13.36, 5.07, 35.49], [-14.01, 6.46, 33.14], [-1.84, 3.69, 33.1]], "largest_force_eV_per_A": 0.063}, "run_times": ["structure search with the learned potential PET-MAD and D3 (260 atoms): 378 s on 16 vCPUs (Intel Xeon).", "r²SCAN+rVV10 potentials and edges of a bulk crystal in our DFT code (20 atoms): 7 s on 16 vCPUs (AMD EPYC).", "HSE06 band edges of a bulk crystal in our DFT code (20 atoms): 35 s on 16 vCPUs (AMD EPYC).", "r²SCAN+rVV10 relaxation of a slab in our DFT code (260 atoms): 2,611 s on 60 vCPUs (Intel Xeon).", "r²SCAN+rVV10 single point of a slab in our DFT code (260 atoms): 1,009 s on 60 vCPUs (Intel Xeon).", "r²SCAN+rVV10 relaxation of a slab in our DFT code, 2 runs (110 to 150 atoms): 195 to 386 s each on 16 vCPUs (Intel Xeon).", "r²SCAN+rVV10 single point of a slab in our DFT code, 2 runs (110 to 150 atoms): 383 to 392 s each on 16 vCPUs (Intel Xeon).", "r²SCAN+rVV10 relaxation of a slab in our DFT code, with no result as it stopped with an error, 2 runs: 845 to 1,313 s each on 16 vCPUs (Intel Xeon)."]}